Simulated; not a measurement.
{"formula": "Bi5Sb3", "space_group": "Cm", "property": "plasma frequency and Fermi velocity", "method": {"name": "r²SCAN+rVV10", "program": "The DFT code and BoltzTraP2 26.3.1", "known_error": "In our tests on 28 metals, its plasma frequencies missed the measured ones by 13% in the median and were mostly too high, most of all in the magnets Fe and FeSn, at 1.7 and 2.6 times the measured."}, "notes": ["BoltzTraP2 interpolated the bands from 13397 irreducible k-points. The sums over the Fermi surface are at 300 K, without spin–orbit coupling. The plasma frequency is Drude's, unscreened. All electrons are taken to have one mean free path λ, which isn't calculated. Correlations that make electrons heavier are left out."], "caution": "Some of these results are doubtful; see the notes after them.", "values": {"plasma_frequency_eV": 0.89, "rms_fermi_velocity_1e5_m_per_s": 4.74, "resistivity_times_mean_free_path_1e-16_ohm_m2": 317, "lowest_plasma_frequency_eV": 0.84, "highest_plasma_frequency_eV": 0.98, "resistivity_times_mean_free_path_along_best_axis_1e-16_ohm_m2": 262, "resistivity_times_mean_free_path_along_worst_axis_1e-16_ohm_m2": 356}, "structure": {"cell": {"a": 9.416, "b": 8.91, "c": 7.711, "beta": 123.11}, "sites": [["Bi", "2a", 0, 0, 0], ["Bi", "2a", 0.2055, 0, 0.4756], ["Bi", "2a", 0.5049, 0, 0.0134], ["Bi", "4b", 0.0025, 0.2528, 0.5104], ["Sb", "2a", 0.7014, 0, 0.4772], ["Sb", "4b", 0.2001, 0.2506, 0.9743]], "relaxed_in": "r²SCAN+rVV10", "starting_structure": "a guess, made by putting other elements into another crystal's structure, and relaxing or resizing it with learned potentials"}, "ground_state": {"method": "r²SCAN+rVV10", "program": "dft", "energy_above_hull_meV_per_atom": 7, "magnetic_order": "none"}, "notes_on_the_results": {"notes": ["The plasma frequency is 0.98 eV at 9° from the normal to the bc plane and 0.84 across that direction, with a root mean square of 0.89. On their own k-mesh, these sums have 0.046 states per eV and atom at the Fermi level.", "The resistivity times λ is 262 × 10⁻¹⁶ Ω m² at 8° from the normal to the bc plane, 353 along b and 356 at 8° from c, with a harmonic mean of 317.", "In this method it has few carriers, whose number rests on a slight overlap of the bands, so these figures are only rough.", "The remaining notes are on the crystal's structure and ground state.", "The ground state's bands, in r²SCAN+rVV10, touch or overlap only slightly, and that functional can close a real gap."]}, "run_times": {"this_property": ["r²SCAN+rVV10 single point with band energies, 18 runs (8 atoms, 180 k-points): from 17 s (bands at 88 k-points) to 2.0 min (bands at 2,233 k-points) on 16 vCPUs (AMD EPYC), summing to 19 min.", "BoltzTraP2, band interpolation and Boltzmann transport, 4 runs (8 atoms): from 3 s (5 bands, 88 irreducible k-points) to 16 s (5 bands, 1,664 irreducible k-points) on 4 vCPUs (AMD EPYC), summing to 28 s.", "BoltzTraP2, band interpolation and Boltzmann transport, 2 runs (8 atoms, 6 bands): 54 s (4,666 irreducible k-points) and 11 min (13,397 irreducible k-points) on 32 vCPUs (AMD EPYC).", "Together these used 11 vCPU-hours."]}}